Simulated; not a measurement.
{"formula": "K2TiTe2Se", "space_group": "P-1", "property": "Bader charges", "method": {"name": "r²SCAN+rVV10, with Bader's analysis of the density", "program": "our DFT code", "known_error": "In our tests on over 100 crystals, our DFT code's and VASP's mean charges of an element differed by 0.01 e in the median, and by about 0.3 e at most, in perchlorates, where our DFT code's match a calculation with all the electrons."}, "notes": ["A Bader charge is not an oxidation state: in a salt it's usually smaller, and in an alloy it also counts how the atoms share the space.", "Our own script averages the atoms' charges, and gives any maximum of the density on a bond between two like atoms of a non-metal or metalloid to those atoms.", "The values leave out spin–orbit coupling.", "The remaining notes are on the crystal's structure and ground state.", "Without spin–orbit coupling, a narrow gap in r²SCAN+rVV10 of a compound of Sb, Te, Hg or Tl can be too wide as well as too narrow."], "structure": {"cell": {"a": 7.136, "b": 7.724, "c": 8.896, "alpha": 74.86, "beta": 72.06, "gamma": 69.18}, "sites": [["K", "2i", 0.0936, 0.1822, 0.1455], ["K", "2i", 0.3629, 0.5352, 0.3182], ["Ti", "2i", 0.3715, 0.0536, 0.6762], ["Te", "2i", 0.1452, 0.3835, 0.7285], ["Te", "2i", 0.3792, 0.8088, 0.9311], ["Se", "2i", 0.2849, 0.9362, 0.4833]], "relaxed_in": "r²SCAN+rVV10", "starting_structure": "a guess, made by putting other elements into another crystal's structure, and relaxing or resizing it with learned potentials"}, "values": {"mean_charges_e": {"K": 0.81, "Ti": 1.57, "Te": -1.06, "Se": -1.08}, "mean_basin_volumes_Å3": {"K": 23.1, "Ti": 12.0, "Te": 57.1, "Se": 42.4}}, "ground_state": {"method": "r²SCAN+rVV10", "program": "our DFT code", "energy_above_hull_meV_per_atom": 25, "magnetic_order": "none"}, "run_times": {"this_property": ["Our DFT code, r²SCAN+rVV10 single point with Bader charges (12 atoms, 100 k-points): 14 s on 16 vCPUs (AMD EPYC)."]}}